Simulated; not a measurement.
{"material": "F-43m AlAs(110) on P-1 Nb₂Se₉(010)", "family": "junctions of semiconductors and insulators", "design": {"substrate": "Nb2Se9", "film": "AlAs", "fit": 1}, "method": "One abrupt interface between two stoichiometric slabs in vacuum, at 0 K, with the film strained to the substrate. Indices are on the axes of each space group's standard setting. Each crystal was relaxed beforehand in r²SCAN+rVV10 in VASP. The learned potential PET-MAD ranked its faces and endings, and with D3 chose the arrangement, and but for magnetic metals and some other magnets set the film's thinning and inner displacements and each slab's far face, which DFT holds as they are. r²SCAN+rVV10 in our DFT code (PAW, 480 eV, dipole correction) relaxed up to 6 Å on each side of the interface, and the same atoms of each slab alone, for up to three pairs of endings. The values are those of the pair with the highest work of separation less the cost of its two cuts, which is the potential's less what the bare slabs gain in DFT. Band edges are those of the unstrained bulk crystals in HSE06, plus any spin–orbit shift from r²SCAN in VASP, lined up by the atoms' potentials in each slab's middle, and followed to the interface along any field there.", "check_against_measurements": {"summary": "The valence offsets were compared with published measurements on 103 pairs, whatever face was measured, and the conduction offsets on 40, many of them derived from measured gaps. They were 0.91 and 0.93 eV off (root mean square). Half of the valence offsets were within 0.38 eV, but 19 missed by over 1 eV, and the worst by 3.9 eV. Sorted afterwards, those with a face that is said to be made neutral by a partly filled plane, or with a warning of a field, did no better than predicting no change, and those with a gap of over 6 eV were about 1.2 eV off. The work and the dipole are unchecked. About a fifth of the library was added after this comparison: most of its magnets, ordered alloys and semimetals, every crystal of over 24 atoms, and those with Pr, Nd or a noble gas.", "properties": {"valence offset": {"bar": "missed, with a mean error in a change of 0.92 eV, against a bar of 0.35 and 1.76 for predicting no change", "least_change_taken_as_resolved": "0.95 eV"}, "conduction offset": {"bar": "missed, with a mean error in a change of 0.70 eV, against a bar of 0.35 and 1.42 for predicting no change", "least_change_taken_as_resolved": "0.95 eV"}}}, "known_limit": "Our DFT code often warns that a k-mesh, which is shifted off Γ, lacks the crystal's symmetry. For 107 bulk crystals with that warning, the HSE06 gaps were within 0.1 eV of VASP's. Its effect on the slabs is untested.", "warnings": ["Nothing tests how far the two crystals would react in time, or whether this interface could be grown. Other faces, endings or oxygen contents can give very different values."], "caution": "Some of these results are doubtful; see the notes after them.", "substrate": {"formula": "Nb2Se9", "space_group": "P-1", "lattice_lengths_A": [8.204, 8.385, 8.469], "face": "(010)", "cells_in_the_ending": 1, "outer_planes_before_relaxing": "Se, Se at 0.6 Å, NbSe at 1.0 Å, Se₄ at 2.4 Å", "on_the_relaxed_bare_face": "each element's outermost atom lies at a depth of 0.0 Å for Se and 1.7 Å for Nb", "hse06_gap_eV": 1.49, "r2scan_rvv10_gap_without_spin_orbit_coupling_eV": 0.92, "spin_orbit_coupling_included": true, "bare_ionisation_energy_eV": 5.77, "bare_electron_affinity_eV": 4.29}, "film": {"formula": "AlAs", "space_group": "F-43m", "lattice_lengths_A": [5.667, 5.667, 5.667], "face": "(110)", "cells_in_the_ending": 1, "outer_planes_before_relaxing": "AlAs, AlAs at 2.0 Å", "on_the_relaxed_bare_face": "each element's outermost atom lies at a depth of 0.0 Å for As and 0.7 Å for Al", "note": "The lattice lengths are the unstrained crystal's, and the bare levels the strained film's.", "hse06_gap_eV": 1.98, "r2scan_rvv10_gap_without_spin_orbit_coupling_eV": 1.76, "spin_orbit_coupling_included": true, "bare_ionisation_energy_eV": 5.77, "bare_electron_affinity_eV": 3.79}, "fit": "6 cells of AlAs(110) on 2 of Nb₂Se₉(010), with [001] along [101], in 138.6 Å² and 240 atoms; the film is strained by +2.7% and −0.9% in the plane and −0.2% along its normal", "values": {"valence_offset_eV": -0.11, "conduction_offset_eV": 0.39, "work_of_separation_J_per_m2": 0.64, "shortest_distance_across_A": 2.42, "interface_dipole_eV": -0.11, "alignment": "between types I and II, as the two valence edges are nearly level"}, "standard_errors": {}, "definitions": {"valence_offset_eV": "The film's valence edge less the substrate's.", "conduction_offset_eV": "The film's conduction edge less the substrate's.", "work_of_separation_J_per_m2": "The energy to part the interface into two relaxed slabs, with the film still strained.", "shortest_distance_across_A": "The shortest distance between an atom of the substrate and one of the film.", "interface_dipole_eV": "How far joining raises the film's levels against the substrate's, from where a common vacuum level puts them."}, "search": ["the learned potential PET-MAD, with D3's dispersion, relaxed 32 placings, and has a work of separation of 0.60 J/m² for this one", "Nb₂Se₉ ends, before relaxing and in one cell of its face, in Se, Se at 0.6 Å, NbSe at 1.0 Å, Se₄ at 2.4 Å", "AlAs ends, before relaxing and in one cell of its face, in AlAs, AlAs at 2.0 Å"], "other_endings": [], "bonding": "shortest distance across 2.42 Å (Al–Se, the film's atom first); contacts within 1.17 times their covalent radii and 0.7 Å of both atoms' shortest: Al–Se 3.6 per nm² at 2.42–2.68 Å, As–Se 0.7 per nm² at 2.45 Å, As–Nb 1.4 per nm² at 2.72–2.76 Å", "structure": {"cell_A": [[-7.569, 8.445, 0.0], [-8.839, -8.445, 0.0], [0.0, 0.0, 56.0]], "symbols": "Se Se Nb Se Se Se Se Se Nb Se Se Se Se Nb Se Se Se Se Se Nb Se Se Se Se Nb Se Se Se Se Se Nb Se Se Se Se Nb Se Se Se Se Se Nb Se Se Se Se Nb Se Se Se Se Se Nb Se Se Se Se Nb Se Se Se Se Se Nb Se Se Se Se Nb Se Se Se Se Se Nb Se Se Se Se Nb Se Se Se Se Se Nb Se Se Se Se Nb Se Se Se Se Se Nb Se Se Se Se Nb Se Se Se Se Se Nb Se Se Se Se Nb Se Se Se Se Se Nb Se Se Se Se Nb Se Se Se Se Se Nb Se Se Al As Al As Al As Al As Al As Al As Al As Al As Al As Al As Al As Al As Al As Al As Al As Al As Al As Al As Al As Al As Al As Al As Al As Al As Al As Al As Al As Al As Al As Al As Al As Al As Al As Al As Al As Al As Al As Al As Al As Al As Al As Al As Al As Al As Al As Al As Al As Al As Al As Al As Al As Al As Al As Al As", "substrate_atoms": 132, "positions_from_the_learned_potential_A": [[-11.12, -5.69, 7.0], [-13.13, -2.94, 7.8], [-10.68, -3.84, 8.65], [-9.07, -5.71, 8.11], [-10.58, -1.28, 8.91], [-4.76, 0.72, 9.6], [-5.64, 4.49, 9.44], [-14.99, -0.46, 9.51], [-12.89, -1.88, 10.22], [-8.56, -2.67, 9.51], [-11.58, -4.35, 10.8], [-7.14, 2.54, 11.69], [-1.3, 1.44, 11.78], [-5.86, 0.2, 11.89], [-11.86, -1.08, 12.58], [-4.66, 2.41, 12.65], [-13.82, -2.32, 12.66], [-8.35, -0.38, 12.77], [-10.02, -4.03, 13.91], [-8.92, -6.41, 14.05], [-5.71, 1.21, 14.41], [-7.35, 4.33, 15.02], [-2.16, 1.08, 15.37], [-3.81, 4.2, 15.98], [-10.07, -5.07, 16.34], [-8.97, -7.46, 16.48], [-10.01, -2.65, 17.61], [-12.74, -0.71, 17.73], [-4.86, 3.0, 17.74], [-5.86, 6.49, 17.81], [-12.51, -3.23, 18.52], [-8.82, -4.47, 18.57], [-11.23, -5.59, 18.71], [-6.8, 1.2, 19.95], [-1.01, 0.09, 20.08], [-13.72, -1.16, 20.14], [-11.53, -2.43, 20.85], [-4.33, 1.06, 20.92], [-4.65, 4.77, 20.93], [-7.38, 6.71, 21.04], [-9.7, -5.38, 22.18], [-7.95, 0.69, 22.32], [-13.58, -0.14, 22.68], [-7.03, 2.98, 23.29], [-10.04, -0.27, 23.64], [-3.48, 2.85, 24.25], [-9.75, -6.43, 24.61], [-7.37, 8.08, 24.75], [-9.68, -4.01, 25.88], [-12.41, -2.06, 26.0], [-4.53, 1.64, 26.01], [-5.53, 5.14, 26.12], [-12.16, -4.59, 26.77], [-7.88, 2.6, 26.85], [-2.04, 1.52, 26.96], [-14.66, -0.29, 28.15], [-9.1, -1.97, 28.8], [-13.41, -2.59, 28.48], [-11.22, -3.87, 29.16], [-12.39, -0.13, 28.87], [-4.34, 3.27, 29.08], [-6.99, 4.99, 29.18], [-9.34, -7.19, 30.69], [-6.91, 7.21, 30.44], [-13.58, -2.22, 31.23], [-7.96, 2.11, 30.79], [-10.49, 2.76, 7.0], [-4.92, -2.94, 7.8], [-10.05, 4.61, 8.65], [-8.44, 2.73, 8.11], [-2.38, -1.28, 8.91], [-12.96, 0.72, 9.6], [-6.28, -3.96, 9.44], [-6.79, -0.46, 9.51], [-4.68, -1.88, 10.22], [-7.93, 5.78, 9.51], [-10.95, 4.1, 10.8], [-7.77, -5.9, 11.69], [-9.5, 1.44, 11.78], [-14.06, 0.2, 11.89], [-3.65, -1.08, 12.58], [-12.86, 2.41, 12.65], [-5.62, -2.32, 12.66], [-7.71, 8.07, 12.77], [-9.39, 4.42, 13.91], [-8.28, 2.04, 14.05], [-13.91, 1.21, 14.41], [-7.99, -4.12, 15.02], [-10.37, 1.08, 15.37], [-4.45, -4.24, 15.98], [-9.44, 3.37, 16.34], [-8.33, 0.99, 16.48], [-9.38, 5.79, 17.61], [-4.54, -0.71, 17.73], [-13.06, 3.0, 17.74], [-6.5, -1.95, 17.81], [-4.31, -3.23, 18.52], [-8.18, 3.97, 18.57], [-10.59, 2.86, 18.71], [-15.0, 1.2, 19.95], [-9.21, 0.09, 20.08], [-5.52, -1.16, 20.14], [-3.32, -2.43, 20.85], [-12.53, 1.06, 20.92], [-5.29, -3.68, 20.93], [-8.02, -1.73, 21.04], [-9.06, 3.07, 22.18], [-8.59, -7.76, 22.32], [-5.38, -0.14, 22.68], [-7.66, -5.47, 23.29], [-1.83, -0.27, 23.64], [-11.69, 2.85, 24.25], [-9.11, 2.02, 24.61], [-8.0, -0.36, 24.75], [-9.05, 4.44, 25.88], [-4.21, -2.06, 26.0], [-12.73, 1.64, 26.01], [-6.19, -3.24, 26.25], [-11.52, 3.88, 26.78], [-8.51, -5.81, 26.87], [-10.21, 1.54, 26.98], [-6.39, 0.08, 28.15], [-8.71, 6.72, 28.73], [-5.04, -2.45, 28.49], [-10.48, 4.64, 29.11], [-3.45, -0.33, 29.14], [-12.5, 3.41, 29.14], [-7.35, -3.16, 29.78], [-9.79, 0.57, 30.75], [-7.48, -0.57, 30.2], [-4.75, -1.2, 30.93], [-14.44, 1.03, 30.82], [-6.71, 1.8, 48.33], [-11.19, 3.78, 49.0], [-10.37, 2.83, 46.89], [-7.94, 3.2, 46.79], [-6.99, 2.1, 44.79], [-11.28, 3.88, 44.82], [-10.37, 2.82, 42.81], [-7.94, 3.19, 42.81], [-7.0, 2.11, 40.81], [-11.3, 3.9, 40.81], [-10.37, 2.82, 38.81], [-7.94, 3.19, 38.81], [-7.02, 2.14, 36.8], [-11.29, 3.89, 36.8], [-10.38, 2.86, 34.74], [-7.94, 3.17, 34.77], [-6.84, 1.89, 32.98], [-11.21, 3.8, 32.61], [-2.92, -2.42, 48.33], [-7.4, -0.44, 49.0], [-6.58, -1.39, 46.89], [-4.16, -1.02, 46.79], [-3.21, -2.12, 44.79], [-7.5, -0.34, 44.82], [-6.58, -1.4, 42.81], [-4.15, -1.03, 42.81], [-3.22, -2.11, 40.81], [-7.52, -0.32, 40.81], [-6.58, -1.4, 38.81], [-4.15, -1.03, 38.81], [-3.17, -2.12, 36.83], [-7.51, -0.3, 36.82], [-6.45, -1.46, 34.94], [-4.07, -1.02, 34.84], [-3.25, -2.23, 32.88], [-7.36, -0.53, 32.94], [-9.65, -1.01, 48.33], [-14.13, 0.97, 49.0], [-13.32, 0.01, 46.89], [-10.89, 0.39, 46.79], [-9.94, -0.71, 44.79], [-14.23, 1.06, 44.82], [-13.31, 0.0, 42.81], [-10.88, 0.38, 42.81], [-9.95, -0.7, 40.81], [-14.25, 1.08, 40.81], [-13.31, 0.0, 38.81], [-10.88, 0.38, 38.81], [-9.93, -0.7, 36.81], [-14.24, 1.04, 36.76], [-13.18, -0.18, 34.86], [-10.83, 0.39, 34.78], [-9.77, -0.86, 32.95], [-14.38, 1.23, 33.24], [-5.87, -5.24, 48.33], [-10.35, -3.25, 49.0], [-9.53, -4.21, 46.89], [-7.1, -3.83, 46.79], [-6.15, -4.94, 44.79], [-10.45, -3.16, 44.82], [-9.53, -4.22, 42.81], [-7.1, -3.84, 42.81], [-6.16, -4.92, 40.81], [-10.46, -3.14, 40.81], [-9.53, -4.22, 38.81], [-7.1, -3.84, 38.81], [-6.13, -4.97, 36.88], [-10.48, -3.12, 36.82], [-9.61, -4.12, 34.74], [-7.16, -3.79, 34.99], [-5.84, -4.97, 33.43], [-10.33, -3.23, 32.61], [-12.6, -3.83, 48.33], [-8.24, 6.6, 49.0], [-7.42, 5.64, 46.89], [-13.84, -2.43, 46.79], [-12.88, -3.53, 44.79], [-8.34, 6.69, 44.82], [-7.42, 5.63, 42.81], [-13.83, -2.44, 42.81], [-12.89, -3.52, 40.81], [-8.36, 6.71, 40.81], [-7.42, 5.63, 38.81], [-13.83, -2.44, 38.81], [-12.9, -3.55, 36.83], [-8.32, 6.7, 36.77], [-7.41, 5.6, 34.74], [-13.81, -2.54, 34.8], [-12.72, -3.74, 32.93], [-8.35, 6.71, 32.7], [-8.82, -8.05, 48.33], [-4.45, 2.38, 49.0], [-3.64, 1.42, 46.89], [-10.05, -6.65, 46.79], [-9.1, -7.75, 44.79], [-4.55, 2.47, 44.82], [-3.63, 1.41, 42.81], [-10.05, -6.66, 42.81], [-9.11, -7.74, 40.81], [-4.57, 2.49, 40.81], [-3.63, 1.41, 38.81], [-10.05, -6.66, 38.81], [-9.12, -7.74, 36.8], [-4.6, 2.48, 36.82], [-3.74, 1.48, 34.75], [-10.17, -6.55, 34.9], [-9.24, -7.77, 33.07], [-4.47, 2.34, 32.6]], "relaxed_positions_A": [[-11.12, -5.69, 7.0], [-13.13, -2.94, 7.8], [-10.68, -3.84, 8.65], [-9.07, -5.71, 8.11], [-10.58, -1.28, 8.91], [-4.76, 0.72, 9.6], [-5.64, 4.49, 9.44], [-14.99, -0.46, 9.51], [-12.89, -1.88, 10.22], [-8.56, -2.67, 9.51], [-11.58, -4.35, 10.8], [-7.14, 2.54, 11.69], [-1.3, 1.44, 11.78], [-5.86, 0.2, 11.89], [-11.86, -1.08, 12.58], [-4.66, 2.41, 12.65], [-13.82, -2.32, 12.66], [-8.35, -0.38, 12.77], [-10.02, -4.03, 13.91], [-8.92, -6.41, 14.05], [-5.71, 1.21, 14.41], [-7.35, 4.33, 15.02], [-2.16, 1.08, 15.37], [-3.81, 4.2, 15.98], [-10.07, -5.07, 16.34], [-8.97, -7.46, 16.48], [-10.01, -2.65, 17.61], [-12.74, -0.71, 17.73], [-4.86, 3.0, 17.74], [-5.86, 6.49, 17.81], [-12.51, -3.23, 18.52], [-8.82, -4.47, 18.57], [-11.23, -5.59, 18.71], [-6.8, 1.2, 19.95], [-1.01, 0.09, 20.08], [-13.72, -1.16, 20.14], [-11.53, -2.43, 20.85], [-4.33, 1.06, 20.92], [-4.65, 4.77, 20.93], [-7.38, 6.71, 21.04], [-9.7, -5.38, 22.18], [-7.95, 0.69, 22.32], [-13.58, -0.14, 22.68], [-7.03, 2.98, 23.29], [-10.04, -0.27, 23.64], [-3.48, 2.85, 24.25], [-9.75, -6.43, 24.61], [-7.37, 8.08, 24.75], [-9.68, -4.01, 25.88], [-12.41, -2.06, 26.0], [-4.53, 1.64, 26.01], [-5.53, 5.13, 26.13], [-12.18, -4.59, 26.78], [-7.88, 2.6, 26.84], [-2.07, 1.51, 26.96], [-14.75, -0.29, 28.07], [-9.12, -1.98, 28.7], [-13.44, -2.56, 28.51], [-11.24, -3.83, 29.16], [-12.5, -0.07, 28.85], [-4.37, 3.28, 29.09], [-7.04, 5.0, 29.17], [-9.38, -7.22, 30.65], [-6.94, 7.21, 30.4], [-13.57, -2.22, 31.25], [-7.97, 2.08, 30.76], [-10.49, 2.76, 7.0], [-4.92, -2.94, 7.8], [-10.05, 4.61, 8.65], [-8.44, 2.73, 8.11], [-2.38, -1.28, 8.91], [-12.96, 0.72, 9.6], [-6.28, -3.96, 9.44], [-6.79, -0.46, 9.51], [-4.68, -1.88, 10.22], [-7.93, 5.78, 9.51], [-10.95, 4.1, 10.8], [-7.77, -5.9, 11.69], [-9.5, 1.44, 11.78], [-14.06, 0.2, 11.89], [-3.65, -1.08, 12.58], [-12.86, 2.41, 12.65], [-5.62, -2.32, 12.66], [-7.71, 8.07, 12.77], [-9.39, 4.42, 13.91], [-8.28, 2.04, 14.05], [-13.91, 1.21, 14.41], [-7.99, -4.12, 15.02], [-10.37, 1.08, 15.37], [-4.45, -4.24, 15.98], [-9.44, 3.37, 16.34], [-8.33, 0.99, 16.48], [-9.38, 5.79, 17.61], [-4.54, -0.71, 17.73], [-13.06, 3.0, 17.74], [-6.5, -1.95, 17.81], [-4.31, -3.23, 18.52], [-8.18, 3.97, 18.57], [-10.59, 2.86, 18.71], [-15.0, 1.2, 19.95], [-9.21, 0.09, 20.08], [-5.52, -1.16, 20.14], [-3.32, -2.43, 20.85], [-12.53, 1.06, 20.92], [-5.29, -3.68, 20.93], [-8.02, -1.73, 21.04], [-9.06, 3.07, 22.18], [-8.59, -7.76, 22.32], [-5.38, -0.14, 22.68], [-7.66, -5.47, 23.29], [-1.83, -0.27, 23.64], [-11.69, 2.85, 24.25], [-9.11, 2.02, 24.61], [-8.0, -0.36, 24.75], [-9.05, 4.44, 25.88], [-4.21, -2.06, 26.0], [-12.73, 1.64, 26.01], [-6.2, -3.25, 26.21], [-11.54, 3.88, 26.78], [-8.49, -5.81, 26.85], [-10.25, 1.52, 26.95], [-6.4, 0.07, 28.17], [-8.8, 6.78, 28.76], [-5.07, -2.42, 28.48], [-10.51, 4.62, 29.11], [-3.49, -0.34, 29.15], [-12.53, 3.43, 29.13], [-7.39, -3.19, 29.74], [-9.84, 0.57, 30.73], [-7.55, -0.61, 30.17], [-4.76, -1.25, 30.95], [-14.41, 1.01, 30.76], [-6.69, 1.77, 48.33], [-11.17, 3.75, 49.0], [-10.35, 2.8, 46.89], [-7.92, 3.17, 46.78], [-6.97, 2.07, 44.78], [-11.27, 3.84, 44.82], [-10.35, 2.78, 42.8], [-7.92, 3.16, 42.8], [-6.98, 2.08, 40.8], [-11.28, 3.86, 40.8], [-10.35, 2.78, 38.8], [-7.92, 3.16, 38.8], [-7.0, 2.1, 36.8], [-11.26, 3.85, 36.79], [-10.36, 2.82, 34.73], [-7.92, 3.14, 34.76], [-6.83, 1.85, 32.96], [-11.18, 3.77, 32.59], [-2.9, -2.46, 48.33], [-7.38, -0.47, 49.0], [-6.57, -1.43, 46.89], [-4.14, -1.05, 46.78], [-3.19, -2.16, 44.78], [-7.48, -0.38, 44.82], [-6.56, -1.44, 42.8], [-4.13, -1.06, 42.8], [-3.2, -2.14, 40.8], [-7.5, -0.36, 40.8], [-6.56, -1.44, 38.8], [-4.13, -1.06, 38.8], [-3.16, -2.16, 36.82], [-7.49, -0.34, 36.82], [-6.44, -1.5, 34.92], [-4.06, -1.05, 34.83], [-3.22, -2.25, 32.86], [-7.38, -0.56, 32.92], [-9.64, -1.05, 48.33], [-14.11, 0.93, 49.0], [-13.3, -0.02, 46.89], [-10.87, 0.36, 46.78], [-9.92, -0.75, 44.78], [-14.21, 1.03, 44.82], [-13.29, -0.03, 42.8], [-10.86, 0.35, 42.8], [-9.93, -0.73, 40.8], [-14.23, 1.05, 40.8], [-13.29, -0.03, 38.8], [-10.86, 0.35, 38.8], [-9.92, -0.74, 36.8], [-14.23, 1.01, 36.76], [-13.19, -0.21, 34.84], [-10.82, 0.36, 34.77], [-9.78, -0.93, 32.95], [-14.38, 1.21, 33.19], [-5.85, -5.27, 48.33], [-10.33, -3.29, 49.0], [-9.51, -4.24, 46.89], [-7.09, -3.87, 46.78], [-6.13, -4.97, 44.78], [-10.43, -3.19, 44.82], [-9.51, -4.25, 42.8], [-7.08, -3.88, 42.8], [-6.14, -4.96, 40.8], [-10.45, -3.17, 40.8], [-9.51, -4.25, 38.8], [-7.08, -3.88, 38.8], [-6.12, -5.01, 36.86], [-10.45, -3.16, 36.81], [-9.6, -4.16, 34.72], [-7.14, -3.84, 34.97], [-5.81, -4.99, 33.39], [-10.31, -3.29, 32.58], [-12.58, -3.86, 48.33], [-8.22, 6.57, 49.0], [-7.4, 5.61, 46.89], [-13.82, -2.46, 46.78], [-12.86, -3.56, 44.78], [-8.32, 6.66, 44.82], [-7.4, 5.6, 42.8], [-13.81, -2.47, 42.8], [-12.87, -3.55, 40.8], [-8.34, 6.68, 40.8], [-7.4, 5.6, 38.8], [-13.81, -2.47, 38.8], [-12.88, -3.58, 36.83], [-8.3, 6.66, 36.77], [-7.39, 5.57, 34.73], [-13.79, -2.58, 34.78], [-12.73, -3.79, 32.88], [-8.33, 6.68, 32.69], [-8.8, -8.09, 48.33], [-4.44, 2.34, 49.0], [-3.62, 1.39, 46.89], [-10.03, -6.68, 46.78], [-9.08, -7.79, 44.78], [-4.54, 2.44, 44.82], [-3.62, 1.38, 42.8], [-10.03, -6.69, 42.8], [-9.09, -7.77, 40.8], [-4.55, 2.46, 40.8], [-3.62, 1.38, 38.8], [-10.03, -6.69, 38.8], [-9.11, -7.78, 36.8], [-4.58, 2.44, 36.82], [-3.74, 1.43, 34.73], [-10.16, -6.59, 34.9], [-9.26, -7.79, 33.03], [-4.45, 2.27, 32.57]], "largest_force_eV_per_A": 0.021}, "notes_on_the_results": {"warnings": ["Alone, the slab of Nb₂Se₉ has states deep in its gap, as a face that isn't fully reconstructed does. Its bare levels, the dipole and the work may therefore be far from a real surface's, and so may the line-up where the crystals hardly bond.", "The joined cell has next to no gap in r²SCAN, so the offsets depend on how the states there are filled.", "The joined cell has rearranged, moving an atom of Se in Nb₂Se₉ by 1.6 Å, and another search could end elsewhere.", "The crystals have begun to react or mix, and the values include that. These atoms have lost at least half of their shortest bonds to their own crystal, and are bonded to the other: 1 Se of Nb₂Se₉ (from Se to Al)."]}, "run_times": ["structure search with the learned potential PET-MAD and D3 (240 atoms): 494 s on 16 vCPUs (AMD EPYC).", "r²SCAN+rVV10 potentials and edges of a bulk crystal in our DFT code, 2 runs (2 to 22 atoms): 4 to 24 s each on 16 vCPUs (AMD EPYC).", "HSE06 band edges of a bulk crystal in our DFT code (22 atoms): 25 s on 60 vCPUs (AMD EPYC).", "HSE06 band edges of a bulk crystal in our DFT code (2 atoms): 6 s on 16 vCPUs (AMD EPYC).", "r²SCAN+rVV10 relaxation of a slab in our DFT code, 3 runs (108 to 240 atoms): 92 to 3,711 s each on 16 vCPUs (AMD EPYC, Intel Xeon).", "r²SCAN+rVV10 single point of a slab in our DFT code, 3 runs (108 to 240 atoms): 60 to 431 s each on 16 vCPUs (AMD EPYC, Intel Xeon)."]}